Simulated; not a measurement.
{"series": "The ideal strength of diamond-cubic crystals in shear on (1 1 1) along [1 1 -2]", "what_changes": "the crystal", "about": "These values are gathered from the members' own records, and the series may have further members that aren't given here. A pair of members is compared in the methods that have both. The methods disagree on it if two put it in opposite orders, each by more than any stated margin, and it's otherwise too close to tell if one is within that margin. Signs are counted likewise. A percentage is null where the mean size is within the margin. Agreement between methods doesn't show that they're right.", "quantities": [{"quantity": "the peak stress, in GPa", "methods_and_checks": ["The ideal strength is the first peak of the true stress against the engineering strain, along a path that keeps the cell's periodicity and the symmetry that the load leaves. It is an upper bound for a crystal with no defects, and real ones usually fail far below it. Each functional followed its own path in VASP 6.6.1 (a patched build), but any value of HSE06's is an estimate from a single point. On the cases calculated so far, the main method missed its check against published measurements, most of them taken from abstracts or at second hand: a crystal's lowest limit in shear differed from the stress at an indenter's first pop-in by 38% (1.9 GPa) at the median of 22 crystals, and was the higher in 12, and the order was right in 83% of the pairs whose measurements differ by over 30%."], "members": [{"member": "diamond-cubic C", "r2SCAN": 96.9, "PBEsol": 92.7, "RPBE": 89.1, "HSE06": 104.2}, {"member": "diamond-cubic Si", "note": "HSE06's estimate is rough, since on its coarser k-mesh the same estimate of r²SCAN's own stress is 8% off.", "r2SCAN": 9.25, "PBEsol": 6.68, "RPBE": 7.8, "HSE06": 9.26}, {"member": "diamond-cubic Ge", "note": "HSE06's estimate is rough, since on its coarser k-mesh the same estimate of r²SCAN's own stress is 16% off.", "r2SCAN": 6.26, "PBEsol": 4.74, "RPBE": 4.96, "HSE06": 6.46}], "agreement": {"margin": 0.2, "all methods": {"on_each_member's_sign": {"agree": 3, "disagree": 0}, "on_each_pair's_order": {"agree": 3, "disagree": 0}}, "PBEsol against r2SCAN": {"on_each_member's_sign": {"agree": 3, "disagree": 0}, "on_each_pair's_order": {"agree": 3, "disagree": 0}, "mean_difference": -2.76, "mean_absolute_difference_as_percent_of_the_mean_size": 7.4, "mean_absolute_difference_in_changes_between_members_as_percent_of_their_mean_size": 3.0}, "RPBE against r2SCAN": {"on_each_member's_sign": {"agree": 3, "disagree": 0}, "on_each_pair's_order": {"agree": 3, "disagree": 0}, "mean_difference": -3.52, "mean_absolute_difference_as_percent_of_the_mean_size": 9.4, "mean_absolute_difference_in_changes_between_members_as_percent_of_their_mean_size": 7.2}, "HSE06 against r2SCAN": {"on_each_member's_sign": {"agree": 3, "disagree": 0}, "on_each_pair's_order": {"agree": 3, "disagree": 0}, "mean_difference": 2.5, "mean_absolute_difference_as_percent_of_the_mean_size": 6.7, "mean_absolute_difference_in_changes_between_members_as_percent_of_their_mean_size": 8.0}}}, {"quantity": "the strain at the peak, in per cent", "methods_and_checks": ["The ideal strength is the first peak of the true stress against the engineering strain, along a path that keeps the cell's periodicity and the symmetry that the load leaves. It is an upper bound for a crystal with no defects, and real ones usually fail far below it. Each functional followed its own path in VASP 6.6.1 (a patched build), but any value of HSE06's is an estimate from a single point. On the cases calculated so far, the main method missed its check against published measurements, most of them taken from abstracts or at second hand: a crystal's lowest limit in shear differed from the stress at an indenter's first pop-in by 38% (1.9 GPa) at the median of 22 crystals, and was the higher in 12, and the order was right in 83% of the pairs whose measurements differ by over 30%."], "members": [{"member": "diamond-cubic C", "r2SCAN": 31.5, "PBEsol": 33.2, "RPBE": 30.4}, {"member": "diamond-cubic Si", "note": "HSE06's estimate is rough, since on its coarser k-mesh the same estimate of r²SCAN's own stress is 8% off.", "r2SCAN": 35.0, "PBEsol": 28.0, "RPBE": 28.0}, {"member": "diamond-cubic Ge", "note": "HSE06's estimate is rough, since on its coarser k-mesh the same estimate of r²SCAN's own stress is 16% off.", "r2SCAN": 31.5, "PBEsol": 24.5, "RPBE": 28.0}], "agreement": {"margin": 2.0, "all methods": {"on_each_member's_sign": {"agree": 3, "disagree": 0}, "on_each_pair's_order": {"agree": 0, "disagree": 1, "too_close_to_tell": 2}}, "PBEsol against r2SCAN": {"on_each_member's_sign": {"agree": 3, "disagree": 0}, "on_each_pair's_order": {"agree": 1, "disagree": 1, "too_close_to_tell": 1}, "mean_difference": -4.1, "mean_absolute_difference_as_percent_of_the_mean_size": 16.0, "mean_absolute_difference_in_changes_between_members_as_percent_of_their_mean_size": 248.6}, "RPBE against r2SCAN": {"on_each_member's_sign": {"agree": 3, "disagree": 0}, "on_each_pair's_order": {"agree": 0, "disagree": 1, "too_close_to_tell": 2}, "mean_difference": -3.87, "mean_absolute_difference_as_percent_of_the_mean_size": 11.8, "mean_absolute_difference_in_changes_between_members_as_percent_of_their_mean_size": 168.6}}}]}